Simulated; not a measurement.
{"material": "Pnma LaFeO₃(110) on Pmc2₁ AlInN₂(010) [wurtzite (10-10)]", "family": "junctions of semiconductors and insulators", "design": {"substrate": "AlInN2", "film": "LaFeO3", "fit": 1}, "method": "One abrupt interface between two stoichiometric slabs in vacuum, at 0 K, with the film strained to the substrate. Indices are on the axes of each space group's standard setting. Each crystal was relaxed beforehand in r²SCAN+rVV10 in VASP. The learned potential PET-MAD ranked its faces and endings, and with D3 chose the arrangement, and but for magnetic metals and some other magnets set the film's thinning and inner displacements and each slab's far face, which DFT holds as they are. r²SCAN+rVV10 in our DFT code (PAW, 480 eV, dipole correction) relaxed up to 6 Å on each side of the interface, and the same atoms of each slab alone, for up to three pairs of endings. The values are those of the pair with the highest work of separation less the cost of its two cuts, which is the potential's less what the bare slabs gain in DFT. Band edges are those of the unstrained bulk crystals in HSE06, plus any spin–orbit shift from r²SCAN in VASP, lined up by the atoms' potentials in each slab's middle, and followed to the interface along any field there.", "check_against_measurements": {"summary": "The valence offsets were compared with published measurements on 103 pairs, whatever face was measured, and the conduction offsets on 40, many of them derived from measured gaps. They were 0.91 and 0.93 eV off (root mean square). Half of the valence offsets were within 0.38 eV, but 19 missed by over 1 eV, and the worst by 3.9 eV. Sorted afterwards, those with a face that is said to be made neutral by a partly filled plane, or with a warning of a field, did no better than predicting no change, and those with a gap of over 6 eV were about 1.2 eV off. The work and the dipole are unchecked. About a fifth of the library was added after this comparison: most of its magnets, ordered alloys and semimetals, every crystal of over 24 atoms, and those with Pr, Nd or a noble gas.", "properties": {"valence offset": {"bar": "missed, with a mean error in a change of 0.92 eV, against a bar of 0.35 and 1.76 for predicting no change", "least_change_taken_as_resolved": "0.95 eV"}, "conduction offset": {"bar": "missed, with a mean error in a change of 0.70 eV, against a bar of 0.35 and 1.42 for predicting no change", "least_change_taken_as_resolved": "0.95 eV"}}}, "warnings": ["HSE06 can miss a magnet's gap by over 1 eV. It makes those of iron(III)'s and chromium(III)'s oxides too wide, and those of manganese(II)'s compounds too narrow.", "Under this face, AlInN₂'s ordered cell has planes with unlike shares of In and Al, where a random alloy's are alike. So its bare levels and the values belong to this ordering and ending, and needn't be the alloy's.", "AlInN₂ is a small ordered cell, which stands for a crystal whose mixed atoms are usually disordered. Its gap and band edges may differ from a random one's by a few tenths of an eV.", "Nothing tests how far the two crystals would react in time, or whether this interface could be grown. Other faces, endings or oxygen contents can give very different values."], "caution": "Some of these results are doubtful; see the notes after them.", "substrate": {"formula": "AlInN2", "space_group": "Pmc2_1", "lattice_lengths_A": [3.288, 5.762, 5.368], "face": "(010)", "cells_in_the_ending": 1, "outer_planes_before_relaxing": "InN, AlN at 1.0 Å, AlN at 2.7 Å", "on_the_relaxed_bare_face": "each element's outermost atom lies at a depth of 0.0 Å for N, 0.1 Å for In and 0.8 Å for Al", "hse06_gap_eV": 2.51, "r2scan_rvv10_gap_without_spin_orbit_coupling_eV": 1.75, "spin_orbit_coupling_included": true, "bare_ionisation_energy_eV": 6.04, "bare_electron_affinity_eV": 3.53}, "film": {"formula": "LaFeO3", "space_group": "Pnma", "lattice_lengths_A": [5.544, 7.82, 5.533], "face": "(110)", "cells_in_the_ending": 1, "outer_planes_before_relaxing": "LaO₂, O at 0.4 Å, Fe₂ at 1.2 Å, LaO₃ at 2.2 Å (the cut goes through a plane of La₂O₅, and leaves it partly filled, with LaO₂)", "on_the_relaxed_bare_face": "each element's outermost atom lies at a depth of 0.0 Å for O, 0.1 Å for La and 1.0 Å for Fe", "space_group_note": "The group is that without the spins. The cell was relaxed in a magnetic order of lower symmetry.", "note": "The lattice lengths are the unstrained crystal's, and the bare levels the strained film's.", "hse06_gap_eV": 3.66, "r2scan_rvv10_gap_without_spin_orbit_coupling_eV": 1.7, "spin_orbit_coupling_included": false, "bare_ionisation_energy_eV": 5.97, "bare_electron_affinity_eV": 2.31}, "fit": "1 cell of LaFeO₃(110) on 3 of AlInN₂(010), with [001] along [001], in 53.0 Å² and 176 atoms; the film is strained by +2.9% and −3.0% in the plane and +0.4% along its normal", "values": {"valence_offset_eV": -0.59, "conduction_offset_eV": 0.56, "work_of_separation_J_per_m2": 1.62, "shortest_distance_across_A": 2.03, "interface_dipole_eV": -0.66, "alignment": "straddling (type I), with the lower conduction edge in AlInN₂ and the higher valence edge in AlInN₂"}, "standard_errors": {}, "definitions": {"valence_offset_eV": "The film's valence edge less the substrate's.", "conduction_offset_eV": "The film's conduction edge less the substrate's.", "work_of_separation_J_per_m2": "The energy to part the interface into two relaxed slabs, with the film still strained.", "shortest_distance_across_A": "The shortest distance between an atom of the substrate and one of the film.", "interface_dipole_eV": "How far joining raises the film's levels against the substrate's, from where a common vacuum level puts them."}, "search": ["the learned potential PET-MAD, with D3's dispersion, relaxed 48 placings of 3 pairs of endings, and has a work of separation of 1.74 J/m² for this one", "AlInN₂ ends, before relaxing and in one cell of its face, in InN, AlN at 1.0 Å, AlN at 2.7 Å", "LaFeO₃ ends, before relaxing and in one cell of its face, in LaO₂, O at 0.4 Å, Fe₂ at 1.2 Å, LaO₃ at 2.2 Å (the cut goes through a plane of La₂O₅, and leaves it partly filled, with LaO₂)", "AlInN₂'s indices are on its ordered cell's axes, and its (010) is the (10-10) face of its parent wurtzite", "the potential has no spin, and was given Ga in place of Fe"], "other_endings": ["in the same DFT with LaFeO₃ ending in another arrangement of the same planes, which ranks 0.11 J/m² behind: valence offset −0.91 eV, conduction offset +0.24 eV, dipole −0.88 eV and work of separation 1.57 J/m², with a bare ionisation energy of 6.07 eV for LaFeO₃ and O–In nearest across (its joined cell's furthest atom, of O, moved 0.65 Å)", "in the same DFT with LaFeO₃ ending in LaO₂, O at 0.5 Å, Fe₂ at 1.3 Å, LaO₃ at 2.3 Å (the cut goes through a plane of La₂O₅, and leaves it partly filled, with LaO₂), which ranks 0.40 J/m² behind: valence offset −0.93 eV, conduction offset +0.22 eV, dipole −0.87 eV and work of separation 1.28 J/m², with a bare ionisation energy of 6.10 eV for LaFeO₃ and O–In nearest across (its joined cell's furthest atom, of O, moved 0.67 Å)"], "bonding": "shortest distance across 2.03 Å (Fe–N, the film's atom first); contacts within 1.17 times their covalent radii and 0.7 Å of both atoms' shortest: Fe–N 1.9 per nm² at 2.03 Å, O–In 5.7 per nm² at 2.08–2.15 Å, La–N 1.9 per nm² at 2.34 Å", "magnetism": ["bulk LaFeO₃ is antiferromagnetic, with 4.0 µB on Fe, which came lowest from 4 collinear starts in VASP's r²SCAN before it was relaxed, by 93 meV for each magnetic atom; longer and non-collinear orders weren't tried, and the real crystal's may differ", "in our DFT code's spheres, which differ from VASP's, its magnetic atoms nearest the interface have 3.6 µB on Fe, against 3.4 to 3.6 µB on Fe at the bare face; inside the slab they have 3.7 to 3.8 µB on Fe", "LaFeO₃'s cells are counted as magnetic ones, and its slab's moments needn't cancel", "LaFeO₃'s edges leave out spin–orbit coupling", "with spins started as in the bulk, the joined cell has 0.0 µB, and its parts 0.0"], "moments_of_the_structures_atoms_bohr_magnetons": [0.0, -0.0, 0.0, -0.0, -0.0, -0.0, -0.0, 0.0, 0.0, -0.0, 0.0, 0.0, -0.0, 0.0, 0.0, 0.0, 0.0, 0.0, 0.0, 0.0, 0.0, 0.0, 0.0, 0.0, 0.0, 0.0, 0.0, 0.0, 0.0, 0.0, 0.02, 0.0, 0.0, -0.0, 0.0, -0.0, -0.0, 0.0, -0.0, 0.0, 0.0, -0.0, 0.0, 0.0, -0.0, 0.0, 0.0, 0.0, 0.0, 0.0, 0.0, 0.0, 0.0, 0.0, 0.0, 0.0, 0.0, 0.0, 0.0, 0.0, 0.01, 0.0, 0.01, 0.0, 0.0, -0.0, 0.0, -0.0, -0.0, 0.0, -0.0, 0.0, 0.0, -0.0, -0.0, 0.0, -0.0, 0.0, 0.0, 0.0, 0.0, 0.0, 0.0, 0.0, 0.0, -0.0, 0.0, 0.0, 0.0, 0.0, 0.0, 0.01, 0.01, 0.0, 0.13, 0.0, -0.21, -0.16, -0.01, -0.22, -3.38, -3.59, -0.09, -0.0, -0.08, -0.05, 0.02, 0.01, -0.0, -0.08, 3.72, 3.68, 0.0, 0.0, -0.0, -0.01, 0.01, -0.0, 0.0, -0.02, -3.76, -3.75, -0.0, -0.0, -0.0, 0.02, -0.01, -0.01, -0.0, 0.02, 3.75, 3.74, 0.01, -0.0, -0.01, -0.01, 0.01, -0.01, -0.0, -0.01, -3.77, -3.76, -0.01, -0.0, -0.02, 0.01, -0.01, 0.0, 0.0, 0.01, 3.75, 3.79, -0.01, -0.0, -0.07, -0.03, -0.02, 0.02, -0.0, 0.01, -3.68, -3.62, -0.14, 0.01, -0.01, 0.06, 0.05, 0.12, 0.01, 0.14, 3.58, 3.59, 0.19, 0.0, 0.15, 0.12], "structure": {"cell_A": [[0.0, 5.368, 0.0], [-9.864, 0.0, 0.0], [0.0, 0.0, 53.76]], "symbols": "In N Al N N Al N In In N Al N N Al N In In N Al N N Al N In In N Al N N Al N In In N Al N N Al N In In N Al N N Al N In In N Al N N Al N In In N Al N N Al N In In N Al N N Al N In In N Al N N Al N In In N Al N N Al N In In N Al N N Al N In O O La O Fe Fe O La O O O O La O Fe Fe O La O O O O La O Fe Fe O La O O O O La O Fe Fe O La O O O O La O Fe Fe O La O O O O La O Fe Fe O La O O O O La O Fe Fe O La O O O O La O Fe Fe O La O O", "substrate_atoms": 96, "positions_from_the_learned_potential_A": [[-6.58, 5.17, 6.77], [-6.58, 3.13, 6.61], [-4.93, 2.66, 7.4], [-4.93, 0.78, 7.63], [-4.93, 3.48, 9.16], [-4.93, 5.35, 9.38], [-6.58, 0.51, 10.19], [-6.58, 2.69, 10.26], [-6.58, 5.36, 12.29], [-6.58, 3.18, 12.37], [-4.93, 2.67, 13.23], [-4.93, 0.8, 13.38], [-4.93, 3.48, 14.93], [-4.93, 5.36, 15.08], [-6.58, 0.5, 15.94], [-6.58, 2.68, 16.02], [-6.58, 5.36, 18.05], [-6.58, 3.18, 18.13], [-4.93, 2.67, 18.99], [-4.93, 0.8, 19.14], [-4.93, 3.48, 20.69], [-4.93, 5.36, 20.84], [-6.58, 0.5, 21.7], [-6.58, 2.68, 21.78], [-6.62, 0.01, 23.8], [-6.61, 3.2, 23.88], [-4.95, 2.68, 24.7], [-4.96, 0.8, 24.82], [-4.95, 3.47, 26.39], [-4.99, 5.36, 26.52], [-6.52, 0.54, 27.56], [-6.52, 2.67, 27.58], [-3.29, 5.17, 6.77], [-3.29, 3.13, 6.61], [-1.64, 2.66, 7.4], [-1.65, 0.78, 7.63], [-1.65, 3.48, 9.16], [-1.64, 5.35, 9.38], [-3.29, 0.51, 10.19], [-3.29, 2.69, 10.26], [-3.29, 5.36, 12.29], [-3.29, 3.18, 12.37], [-1.64, 2.67, 13.23], [-1.64, 0.8, 13.38], [-1.64, 3.48, 14.93], [-1.64, 5.36, 15.08], [-3.29, 0.5, 15.94], [-3.29, 2.68, 16.02], [-3.29, 5.36, 18.05], [-3.29, 3.18, 18.13], [-1.64, 2.67, 18.99], [-1.64, 0.8, 19.14], [-1.64, 3.48, 20.69], [-1.64, 5.36, 20.84], [-3.29, 0.5, 21.7], [-3.29, 2.68, 21.78], [-3.28, 5.36, 23.8], [-3.28, 3.18, 23.87], [-1.61, 2.66, 24.69], [-1.61, 0.78, 24.86], [-1.61, 3.45, 26.39], [-1.64, 5.32, 26.54], [-3.29, 0.41, 27.26], [-3.28, 2.52, 27.29], [-0.0, 5.17, 6.77], [-0.0, 3.13, 6.61], [-8.22, 2.66, 7.4], [-8.22, 0.78, 7.63], [-8.22, 3.48, 9.16], [-8.22, 5.35, 9.38], [-0.0, 0.51, 10.19], [-0.0, 2.69, 10.26], [0.0, 5.36, 12.29], [0.0, 3.18, 12.37], [-8.22, 2.67, 13.23], [-8.22, 0.8, 13.38], [-8.22, 3.48, 14.93], [-8.22, 5.36, 15.08], [0.0, 0.5, 15.94], [0.0, 2.68, 16.02], [0.0, 5.36, 18.05], [0.0, 3.18, 18.13], [-8.22, 2.67, 18.99], [-8.22, 0.8, 19.14], [-8.22, 3.48, 20.69], [-8.22, 5.36, 20.84], [0.0, 0.5, 21.7], [0.0, 2.68, 21.78], [-9.82, 5.37, 23.8], [-9.83, 3.19, 23.88], [-8.21, 2.68, 24.8], [-8.23, 0.8, 24.99], [-8.2, 3.5, 26.54], [-8.16, 0.02, 26.74], [-0.06, 0.5, 27.61], [-0.01, 2.67, 27.54], [-5.02, 4.63, 47.15], [-3.05, 1.45, 46.94], [-5.16, 2.37, 47.05], [-7.38, 1.34, 46.99], [-8.34, 2.38, 45.89], [-3.62, 5.22, 46.06], [-9.46, 3.77, 45.52], [-1.76, 2.34, 45.17], [-6.73, 2.87, 44.95], [-4.78, 0.86, 44.89], [-3.89, 3.5, 44.98], [-1.94, 5.3, 44.95], [-6.91, 5.21, 44.96], [-9.16, 1.15, 44.7], [-0.21, 4.97, 43.97], [-5.13, 2.42, 43.83], [-1.09, 3.48, 43.08], [-3.34, 4.98, 42.89], [-8.36, 4.68, 42.88], [-6.33, 1.24, 42.73], [-5.53, 3.91, 42.7], [-3.49, 2.01, 42.71], [-8.54, 2.28, 42.56], [-0.9, 0.8, 42.46], [-1.82, 2.34, 41.65], [-6.75, 5.02, 41.65], [-2.79, 3.88, 40.85], [-4.99, 2.4, 40.67], [-0.18, 2.68, 40.56], [-7.94, 0.83, 40.52], [-7.23, 3.48, 40.52], [-5.19, 0.0, 40.43], [-0.29, 5.08, 40.35], [-2.56, 1.18, 40.18], [-3.47, 5.02, 39.38], [-8.4, 2.34, 39.38], [-4.39, 3.5, 38.57], [-6.66, 4.97, 38.4], [-1.75, 4.68, 38.32], [-9.58, 1.2, 38.23], [-8.86, 3.85, 38.23], [-6.76, 2.0, 38.19], [-1.95, 2.28, 38.08], [-4.15, 0.8, 37.9], [-5.12, 2.34, 37.1], [-0.19, 5.02, 37.1], [-6.09, 3.88, 36.31], [-8.29, 2.4, 36.12], [-3.48, 2.68, 36.01], [-1.38, 0.83, 35.98], [-0.66, 3.48, 35.97], [-8.49, 0.0, 35.89], [-3.59, 5.08, 35.81], [-5.86, 1.18, 35.64], [-6.78, 5.03, 34.84], [-1.79, 2.34, 34.77], [-7.63, 3.43, 34.15], [-0.03, 4.95, 33.85], [-5.06, 4.72, 33.87], [-2.99, 1.21, 33.6], [-2.23, 3.96, 33.71], [-0.21, 1.96, 33.59], [-5.22, 2.31, 33.65], [-7.55, 0.71, 33.31], [-8.28, 2.38, 32.67], [-3.58, 5.04, 32.7], [-9.18, 3.8, 31.87], [-1.44, 2.56, 31.29], [-6.62, 2.72, 31.72], [-4.81, 0.77, 31.35], [-3.83, 3.54, 31.65], [-1.8, 0.21, 30.69], [-7.22, 5.05, 31.01], [-9.03, 0.99, 30.58], [-0.29, 0.01, 29.49], [-5.01, 2.51, 30.57], [-0.52, 3.53, 29.36], [-3.73, 5.11, 29.46], [-5.89, 3.65, 29.39], [-3.43, 2.42, 29.41]], "relaxed_positions_A": [[-6.58, 5.17, 6.77], [-6.58, 3.13, 6.61], [-4.93, 2.66, 7.4], [-4.93, 0.78, 7.63], [-4.93, 3.48, 9.16], [-4.93, 5.35, 9.38], [-6.58, 0.51, 10.19], [-6.58, 2.69, 10.26], [-6.58, 5.36, 12.29], [-6.58, 3.18, 12.37], [-4.93, 2.67, 13.23], [-4.93, 0.8, 13.38], [-4.93, 3.48, 14.93], [-4.93, 5.36, 15.08], [-6.58, 0.5, 15.94], [-6.58, 2.68, 16.02], [-6.58, 5.36, 18.05], [-6.58, 3.18, 18.13], [-4.93, 2.67, 18.99], [-4.93, 0.8, 19.14], [-4.93, 3.48, 20.69], [-4.93, 5.36, 20.84], [-6.58, 0.5, 21.7], [-6.58, 2.68, 21.78], [-6.62, 0.01, 23.81], [-6.6, 3.2, 23.88], [-4.95, 2.68, 24.7], [-4.95, 0.81, 24.82], [-4.94, 3.49, 26.39], [-4.99, 5.37, 26.51], [-6.51, 0.57, 27.54], [-6.52, 2.69, 27.57], [-3.29, 5.17, 6.77], [-3.29, 3.13, 6.61], [-1.64, 2.66, 7.4], [-1.65, 0.78, 7.63], [-1.65, 3.48, 9.16], [-1.64, 5.35, 9.38], [-3.29, 0.51, 10.19], [-3.29, 2.69, 10.26], [-3.29, 5.36, 12.29], [-3.29, 3.18, 12.37], [-1.64, 2.67, 13.23], [-1.64, 0.8, 13.38], [-1.64, 3.48, 14.93], [-1.64, 5.36, 15.08], [-3.29, 0.5, 15.94], [-3.29, 2.68, 16.02], [-3.29, 5.36, 18.05], [-3.29, 3.18, 18.13], [-1.64, 2.67, 18.99], [-1.64, 0.8, 19.14], [-1.64, 3.48, 20.69], [-1.64, 5.36, 20.84], [-3.29, 0.5, 21.7], [-3.29, 2.68, 21.78], [-3.27, 5.36, 23.81], [-3.27, 3.18, 23.88], [-1.6, 2.66, 24.7], [-1.6, 0.79, 24.87], [-1.6, 3.45, 26.4], [-1.62, 5.32, 26.57], [-3.29, 0.41, 27.27], [-3.27, 2.52, 27.28], [-0.0, 5.17, 6.77], [-0.0, 3.13, 6.61], [-8.22, 2.66, 7.4], [-8.22, 0.78, 7.63], [-8.22, 3.48, 9.16], [-8.22, 5.35, 9.38], [-0.0, 0.51, 10.19], [-0.0, 2.69, 10.26], [0.0, 5.36, 12.29], [0.0, 3.18, 12.37], [-8.22, 2.67, 13.23], [-8.22, 0.8, 13.38], [-8.22, 3.48, 14.93], [-8.22, 5.36, 15.08], [0.0, 0.5, 15.94], [0.0, 2.68, 16.02], [0.0, 5.36, 18.05], [0.0, 3.18, 18.13], [-8.22, 2.67, 18.99], [-8.22, 0.8, 19.14], [-8.22, 3.48, 20.69], [-8.22, 5.36, 20.84], [0.0, 0.5, 21.7], [0.0, 2.68, 21.78], [-9.82, 5.37, 23.81], [-9.82, 3.19, 23.89], [-8.21, 2.69, 24.81], [-8.23, 0.81, 25.0], [-8.2, 3.52, 26.54], [-8.17, 0.04, 26.76], [-0.05, 0.51, 27.64], [-0.0, 2.67, 27.56], [-4.99, 4.62, 47.17], [-3.03, 1.44, 46.97], [-5.14, 2.36, 47.08], [-7.36, 1.33, 47.02], [-8.32, 2.37, 45.91], [-3.6, 5.21, 46.09], [-9.43, 3.76, 45.54], [-1.74, 2.33, 45.2], [-6.7, 2.86, 44.98], [-4.75, 0.85, 44.92], [-3.86, 3.49, 45.01], [-1.92, 5.29, 44.98], [-6.89, 5.2, 44.99], [-9.14, 1.14, 44.72], [-0.18, 4.96, 44.0], [-5.1, 2.41, 43.85], [-1.07, 3.47, 43.1], [-3.32, 4.97, 42.92], [-8.34, 4.67, 42.9], [-6.31, 1.23, 42.75], [-5.51, 3.9, 42.73], [-3.47, 2.0, 42.73], [-8.52, 2.27, 42.58], [-0.88, 0.79, 42.49], [-1.8, 2.33, 41.67], [-6.73, 5.01, 41.67], [-2.77, 3.86, 40.88], [-4.97, 2.39, 40.69], [-0.16, 2.67, 40.58], [-7.92, 0.82, 40.55], [-7.21, 3.47, 40.54], [-5.17, -0.01, 40.46], [-0.26, 5.07, 40.38], [-2.53, 1.17, 40.21], [-3.45, 5.01, 39.4], [-8.38, 2.33, 39.4], [-4.36, 3.49, 38.59], [-6.63, 4.96, 38.43], [-1.72, 4.67, 38.35], [-9.55, 1.19, 38.26], [-8.84, 3.84, 38.26], [-6.74, 1.99, 38.22], [-1.93, 2.27, 38.11], [-4.13, 0.79, 37.92], [-5.1, 2.33, 37.13], [-0.16, 5.01, 37.13], [-6.06, 3.86, 36.34], [-8.27, 2.39, 36.15], [-3.45, 2.67, 36.04], [-1.35, 0.82, 36.0], [-0.64, 3.47, 36.0], [-8.47, -0.01, 35.92], [-3.56, 5.07, 35.83], [-5.83, 1.17, 35.67], [-6.77, 5.01, 34.85], [-1.79, 2.34, 34.78], [-7.64, 3.38, 34.13], [-0.0, 4.95, 33.89], [-5.02, 4.7, 33.88], [-3.02, 1.23, 33.64], [-2.2, 3.98, 33.67], [-0.24, 1.93, 33.56], [-5.25, 2.29, 33.65], [-7.51, 0.66, 33.31], [-8.34, 2.31, 32.57], [-3.54, 5.05, 32.67], [-9.23, 3.85, 31.88], [-1.49, 2.58, 31.33], [-6.63, 2.71, 31.71], [-4.84, 0.71, 31.33], [-3.88, 3.48, 31.69], [-1.86, 0.21, 30.76], [-7.2, 5.01, 31.07], [-9.04, 1.07, 30.72], [-0.3, 0.03, 29.6], [-5.03, 2.48, 30.56], [-0.48, 3.54, 29.39], [-3.75, 5.07, 29.45], [-5.92, 3.67, 29.39], [-3.39, 2.5, 29.4]], "largest_force_eV_per_A": 0.068}, "notes_on_the_results": {"warnings": ["LaFeO₃'s bare levels, and so the dipole, are those of its partly filled plane, and may be far from a real surface's. So may the line-up, where the crystals hardly bond."]}, "run_times": ["structure search with the learned potential PET-MAD and D3 (176 atoms): 694 s on 16 vCPUs (AMD EPYC).", "r²SCAN+rVV10 potentials and edges of a bulk crystal in our DFT code, 2 runs (8 to 20 atoms): 5 to 11 s each on 16 vCPUs (AMD EPYC).", "HSE06 band edges of a bulk crystal in our DFT code, 2 runs (8 to 20 atoms): 9 to 29 s each on 16 vCPUs (AMD EPYC).", "r²SCAN+rVV10 relaxation of a slab in our DFT code, 7 runs (80 to 176 atoms): 221 to 2,665 s each on 16 vCPUs (Intel Xeon).", "r²SCAN+rVV10 single point of a slab in our DFT code, 7 runs (80 to 176 atoms): 53 to 559 s each on 16 vCPUs (Intel Xeon)."]}